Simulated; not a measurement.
{"formula": "SrSn4(PO4)6", "space_group": "R-3", "property": "phonon spectrum", "method": {"name": "harmonic phonons by finite displacements in r²SCAN", "program": "The DFT code for the forces and phonopy 4.13 for the interpolation, with our own scripts for the force constants and sums", "known_error": "In our tests of r²SCAN on insulators without moments, the highest optical frequency at Γ, without any longitudinal shift, was typically 1.3% from the measured one (91 crystals) and the entropy at 298 K 1.2% (62), with nine in ten within about 6 and 4%, but one soft polar mode was 30% too low."}, "notes": ["The force constants are from frozen waves at 4 distinct wavevectors, on a superlattice that is at least 16 Å across.", "The LO–TO splitting is from Born charges and ε∞ found by perturbation theory with r²SCAN.", "The optical frequencies at Γ are without the shift of the longitudinal modes.", "The sums over the modes are given whether or not the crystal survives to each temperature, and leave out anharmonicity and thermal expansion.", "An instability between the calculated wavevectors could be missed, as could a weak one to a uniform strain.", "The Debye temperature is that of a Debye spectrum with the same mean frequency, and can lie far from the usual one, which rests on the sound waves.", "The dispersion's lines are in the reciprocal axes of the conventional cell, and run from Γ up to the wave that doubles the primitive cell. A point with * is interpolated, which is least sure for the lowest branches, and can make a real mode imaginary. At ζ = 0 the longitudinal modes have their shift for that direction. Only the lowest and the highest modes are listed, and … stands for the rest.", "Wavevectors q are in the reciprocal axes of the conventional cell.", "The values leave out spin–orbit coupling.", "The remaining notes are on the crystal's structure and ground state.", "The gap in r²SCAN is typically 20 to 30% too narrow, by our tests."], "structure": {"cell": {"a": 8.338, "c": 23.307}, "sites": [["Sr", "3a", 0, 0, 0], ["Sn", "6c", 0, 0, 0.1481], ["Sn", "6c", 0, 0, 0.3493], ["P", "18f", 0.0011, 0.2901, 0.7488], ["O", "18f", 0.009, 0.8023, 0.194], ["O", "18f", 0.0349, 0.2001, 0.0889], ["O", "18f", 0.0846, 0.2255, 0.3994], ["O", "18f", 0.0895, 0.2326, 0.7007]], "relaxed_in": "r²SCAN", "starting_structure": "a guess, made by putting other elements into another crystal's structure, and relaxing or resizing it with learned potentials"}, "values": {"has_imaginary_modes": false, "highest_frequency_cm-1": 1259, "optical_frequencies_at_gamma_cm-1": [50, 50, 84, 84, 108, 110, 116, 116, 125, 125, 138, 138, 156, 156, 158, 167, 167, 168, 177, 181, 183, 183, 198, 216, 216, 216, 224, 225, 225, 229, 248, 259, 259, 276, 288, 288, 296, 299, 299, 306, 306, 321, 349, 349, 368, 368, 376, 378, 391, 391, 410, 410, 426, 427, 440, 440, 449, 455, 455, 459, 541, 541, 542, 542, 561, 561, 576, 581, 581, 589, 596, 596, 619, 633, 633, 647, 647, 664, 973, 973, 975, 975, 1009, 1009, 1011, 1011, 1026, 1032, 1047, 1050, 1084, 1084, 1090, 1090, 1102, 1102, 1103, 1103, 1116, 1196, 1202, 1220], "highest_longitudinal_frequency_at_gamma_cm-1": 1259, "frequencies_at_zone_boundary_cm-1": {"q = (0, 1/2, 1)": [24, 54, 58, 71, 74, 90, 92, 98, 104, 110, 114, 116, 122, 125, 132, 142, 145, 146, 169, 171, 177, 181, 186, 191, 198, 207, 209, 213, 215, 216, 220, 234, 235, 248, 263, 266, 273, 278, 287, 298, 302, 313, 314, 323, 326, 348, 356, 362, 364, 374, 378, 398, 400, 404, 408, 417, 421, 447, 447, 450, 452, 457, 458, 539, 541, 547, 547, 559, 560, 578, 581, 588, 589, 592, 598, 631, 636, 640, 644, 645, 660, 973, 973, 987, 996, 1007, 1009, 1010, 1020, 1034, 1034, 1040, 1047, 1084, 1090, 1093, 1095, 1096, 1099, 1103, 1108, 1184, 1201, 1215, 1221], "q = (0, 0, 3/2)": [32, 32, 69, 69, 84, 92, 92, 104, 104, 107, 123, 123, 132, 132, 136, 152, 152, 152, 165, 166, 166, 174, 179, 190, 190, 199, 211, 215, 215, 217, 222, 222, 243, 258, 262, 262, 266, 266, 266, 306, 313, 316, 316, 319, 319, 352, 352, 353, 353, 393, 398, 398, 403, 403, 404, 422, 437, 441, 441, 453, 454, 454, 462, 543, 543, 544, 544, 561, 562, 580, 584, 584, 586, 588, 588, 638, 638, 644, 644, 649, 652, 975, 975, 976, 976, 1008, 1008, 1012, 1012, 1021, 1038, 1061, 1072, 1081, 1081, 1087, 1087, 1100, 1100, 1107, 1107, 1160, 1186, 1217, 1259], "q = (1/2, 0, 1/2)": [38, 47, 69, 81, 82, 87, 94, 96, 100, 108, 120, 121, 129, 130, 139, 141, 146, 156, 163, 165, 172, 176, 184, 186, 198, 203, 207, 211, 212, 225, 226, 230, 237, 246, 255, 260, 262, 267, 272, 308, 310, 316, 321, 325, 331, 356, 359, 364, 367, 370, 371, 397, 399, 407, 408, 417, 418, 445, 448, 450, 454, 456, 456, 541, 545, 547, 549, 557, 559, 578, 579, 582, 589, 594, 598, 632, 633, 639, 641, 648, 663, 974, 976, 992, 994, 1002, 1005, 1015, 1020, 1025, 1028, 1041, 1044, 1085, 1087, 1092, 1096, 1100, 1102, 1107, 1117, 1180, 1202, 1213, 1219]}, "dispersion_cm-1": {"(ζ, 0, 0)": {"ζ = 0": [0, 0, 0, 50, 57, 84, 84, 108, 111, 116, 116, 125, 125, 138, 138, 156, 157, 158, 167, 167, 168, "…", 1116, 1195, 1196, 1202, 1220], "ζ = 3/4*": [37, 44, 55, 71, 78, 84, 96, 105, 108, 112, 114, 123, 126, 131, 135, "…", 1109, 1166, 1197, 1213, 1243], "ζ = 3/2": [24, 54, 58, 71, 74, 90, 93, 98, 104, 110, 114, 116, 122, 125, 132, "…", 1108, 1184, 1201, 1215, 1221]}, "(ζ, ζ, 0)": {"ζ = 0": [0, 0, 0, 50, 57, 84, 84, 108, 111, 116, 116, 125, 125, 138, 138, 156, 157, 158, 167, 167, 168, "…", 1116, 1195, 1196, 1202, 1220], "ζ = 1/3*": [44, 50, 61, 69, 81, 86, 91, 95, 105, 108, 113, 120, 121, 131, 140, "…", 1115, 1190, 1199, 1210, 1219], "ζ = 1/2": [24, 54, 58, 71, 74, 90, 93, 98, 104, 110, 114, 116, 122, 125, 132, "…", 1108, 1184, 1201, 1215, 1221]}, "(0, 0, ζ)": {"ζ = 0": [0, 0, 0, 50, 50, 84, 84, 109, 111, 116, 116, 125, 125, 138, 138, 156, 156, 158, 167, 167, 172, 181, 183, 183, 186, "…", 1106, 1116, 1199, 1220, 1259], "ζ = 3/4*": [35, 35, 52, 52, 65, 83, 83, 97, 114, 114, 121, 129, 129, 137, 137, 148, 148, 161, 167, 167, 170, 177, 186, 186, "…", 1107, 1107, 1141, 1195, 1219, 1259], "ζ = 3/2": [32, 32, 69, 69, 84, 92, 92, 104, 104, 107, 123, 123, 132, 132, 136, 151, 152, 152, 165, 166, 166, 174, 179, "…", 1107, 1107, 1160, 1186, 1217, 1259]}}, "density_of_states": {"bin_width_cm-1": 100, "percent_of_modes": [7, 17, 14, 13, 10, 11, 6, 0, 0, 4, 12, 4, 2]}, "mean_frequency_cm-1": 496, "mean_frequency_by_element_cm-1": {"Sr": 106, "Sn": 215, "P": 657, "O": 519}, "debye_temperature_of_the_mean_frequency_K": 951, "widest_gap_cm-1": 306, "branch_groups": [{"branches": 39, "range_cm-1": [0, 288], "kinetic_energy_percent": {"O": 59, "Sn": 24}}, {"branches": 6, "range_cm-1": [296, 331], "kinetic_energy_percent": {"O": 71, "Sn": 15, "P": 14}}, {"branches": 18, "range_cm-1": [347, 463], "kinetic_energy_percent": {"O": 86}}, {"branches": 6, "range_cm-1": [538, 562], "kinetic_energy_percent": {"O": 66, "P": 32}}, {"branches": 6, "range_cm-1": [576, 598], "kinetic_energy_percent": {"O": 64, "P": 32}}, {"branches": 6, "range_cm-1": [619, 664], "kinetic_energy_percent": {"O": 67, "P": 29}}, {"branches": 24, "range_cm-1": [970, 1259], "kinetic_energy_percent": {"O": 72, "P": 28}}], "zero_point_energy_meV_per_atom": 92.2, "vibrational_free_energy_meV_per_atom": {"50 K": 92, "100 K": 91, "200 K": 82, "298 K": 68, "600 K": -7, "1000 K": -157}, "vibrational_entropy_J_per_K_mol_atoms": {"50 K": 1.4, "100 K": 4.5, "200 K": 11.1, "298 K": 16.9, "600 K": 30.1, "1000 K": 41.7}, "isochoric_heat_capacity_J_per_K_mol_atoms": {"50 K": 2.7, "100 K": 6.7, "200 K": 12.6, "298 K": 16.2, "600 K": 21.4, "1000 K": 23.5}, "isochoric_specific_heat_at_298_K_J_per_g_K": 0.5, "mean_on_site_force_constant_N_per_m": {"Sr": 92, "Sn": 461, "P": 1029, "O": 365}, "rms_displacement_along_one_axis_at_298_K_Å": {"Sr": 0.158, "Sn": 0.067, "P": 0.069, "O": 0.105}, "rms_displacement_along_one_axis_at_0_K_Å": {"Sr": 0.054, "Sn": 0.031, "P": 0.039, "O": 0.06}, "rms_displacement_by_axis_at_298_K_Å": {"Sr": {"c": 0.066, "perpendicular to c": 0.187}, "Sn": {"c": 0.061, "perpendicular to c": 0.069}, "P": {"c": 0.07, "perpendicular to c": 0.069}, "O": {"c": 0.107, "perpendicular to c": 0.103}}}, "ground_state": {"method": "r²SCAN", "program": "dft", "energy_above_hull_meV_per_atom": 0, "magnetic_order": "none"}, "notes_on_the_results": {"notes": ["The zone's boundary is listed only where a wave doubles the cell. The softest mode there has 59% of its kinetic energy on Sr, 28% on O and 12% on Sn, and moves the atoms mostly perpendicular to c. Sr moves furthest."]}, "run_times": {"this_property": ["r²SCAN single point (35 atoms, 32 k-points): 25 s on 4 vCPUs (Intel Xeon).", "r²SCAN single point, 163 runs: from 10 s (35 atoms, 32 k-points) to 44 s (70 atoms, 16 k-points) on 16 vCPUs, summing to 71 min.", "r²SCAN DFPT permittivity and Born charges with their ground state (35 atoms, 25 k-points, further k-points of its own for the field's response): 16 s on 16 vCPUs (Intel Xeon).", "phonopy, phonon spectrum and thermal properties from given force constants (35 atoms): 51 s on 4 vCPUs (Intel Xeon).", "phonopy, phonon density of states from given force constants (35 atoms): 19 s on 4 vCPUs (Intel Xeon).", "phonopy, phonon dispersion from given force constants (35 atoms): 2 s on 4 vCPUs (Intel Xeon).", "Together these used 19 vCPU-hours."]}}